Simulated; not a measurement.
{"series": "Selective deposition: Mo(NtBu)₂(NMe₂)₂ [bis(tert-butylimido)bis(dimethylamido)molybdenum] on a layer of hexyne [3-hexyne] on each surface", "what_changes": "the surface", "about": "These values are gathered from the members' own records, and the series may have further members that aren't given here. A pair of members is compared in the methods that have both. The methods disagree on it if two put it in opposite orders, each by more than any stated margin, and it's otherwise too close to tell if one is within that margin. Signs are counted likewise. A percentage is null where the mean size is within the margin. Agreement between methods doesn't show that they're right.", "quantities": [{"quantity": "the whole precursor's adsorption energy on the full layer, in eV", "methods_and_checks": ["Plane-wave PAW DFT on slabs in the DFT code. Learned potentials proposed the structures, r²SCAN+rVV10 converged them, and any other method is a single point on those. Energies have no zero-point terms. Each member has the fastest of its searched reactions, by transition-state theory at 250 °C and 10 Pa, so the sort can change along the series. A product can fall back until its by-product leaves, or until a further step uses it up, which is assumed to take a second. An H atom that splits off an arriving molecule on a metal is assumed not to return. The layer is one packing in a small periodic cell, on an ideal slab, and a missing molecule repeats in every cell. A real layer has a range of gaps, and boundaries and dirt, and can spread aside to make room. A co-reactant can also change it, as by hydrolysing a silane's remaining ligands. So these numbers don't say whether a real film grows. No barrier in a layer has been checked against a measurement. Forty cases on layers were searched again, from another seed and with twice the effort. In r²SCAN+rVV10, 76 bound states moved by 0.06 eV on average (5% of the binding), and three were lower by 0.2 to 0.9 eV. 126 reactions' tops moved by 0.15 eV (13% of their mean distance from the gas's level): 12 were lower by 0.2 to 1.3 eV, and 14 higher by 0.2 to 1.0. So the fastest rate at 250 °C moved over a hundredfold on 17 of 75 faces. Both searches share their potentials and their rules for sites, and can miss the same path. These are calculated steps on ideal slabs, and no forecast of whether or where a film grows, even where the methods agree. A rule that we built on such steps called 22 of 50 published cases of selective deposition rightly (44%), where always saying “no selectivity” gets 25."], "members": [{"member": "bare Mo(110)", "r²SCAN+rVV10": -0.8, "rev-vdW-DF2": -0.65, "optB88-vdW": -0.99}, {"member": "bare TiN(100)", "r²SCAN+rVV10": -0.78, "rev-vdW-DF2": -0.61, "optB88-vdW": -0.98}, {"member": "bare W(110)", "r²SCAN+rVV10": -0.86, "rev-vdW-DF2": -0.72, "optB88-vdW": -1.08}], "agreement": {"margin": 0.1, "all methods": {"on_each_member's_sign": {"agree": 3, "disagree": 0}, "on_each_pair's_order": {"agree": 0, "disagree": 0, "too_close_to_tell": 3}}, "rev-vdW-DF2 against r²SCAN+rVV10": {"on_each_member's_sign": {"agree": 3, "disagree": 0}, "on_each_pair's_order": {"agree": 0, "disagree": 0, "too_close_to_tell": 3}, "mean_difference": 0.153, "mean_absolute_difference_as_percent_of_the_mean_size": 18.9, "mean_absolute_difference_in_changes_between_members_as_percent_of_their_mean_size": null}, "optB88-vdW against r²SCAN+rVV10": {"on_each_member's_sign": {"agree": 3, "disagree": 0}, "on_each_pair's_order": {"agree": 0, "disagree": 0, "too_close_to_tell": 3}, "mean_difference": -0.203, "mean_absolute_difference_as_percent_of_the_mean_size": 25.0, "mean_absolute_difference_in_changes_between_members_as_percent_of_their_mean_size": null}}}, {"quantity": "the energy of the fastest reaction's top on the full layer, from the reactants, in eV", "methods_and_checks": ["Plane-wave PAW DFT on slabs in the DFT code. Learned potentials proposed the structures, r²SCAN+rVV10 converged them, and any other method is a single point on those. Energies have no zero-point terms. Each member has the fastest of its searched reactions, by transition-state theory at 250 °C and 10 Pa, so the sort can change along the series. A product can fall back until its by-product leaves, or until a further step uses it up, which is assumed to take a second. An H atom that splits off an arriving molecule on a metal is assumed not to return. The layer is one packing in a small periodic cell, on an ideal slab, and a missing molecule repeats in every cell. A real layer has a range of gaps, and boundaries and dirt, and can spread aside to make room. A co-reactant can also change it, as by hydrolysing a silane's remaining ligands. So these numbers don't say whether a real film grows. No barrier in a layer has been checked against a measurement. Forty cases on layers were searched again, from another seed and with twice the effort. In r²SCAN+rVV10, 76 bound states moved by 0.06 eV on average (5% of the binding), and three were lower by 0.2 to 0.9 eV. 126 reactions' tops moved by 0.15 eV (13% of their mean distance from the gas's level): 12 were lower by 0.2 to 1.3 eV, and 14 higher by 0.2 to 1.0. So the fastest rate at 250 °C moved over a hundredfold on 17 of 75 faces. Both searches share their potentials and their rules for sites, and can miss the same path. These are calculated steps on ideal slabs, and no forecast of whether or where a film grows, even where the methods agree. A rule that we built on such steps called 22 of 50 published cases of selective deposition rightly (44%), where always saying “no selectivity” gets 25."], "members": [{"member": "bare Mo(110)", "note": "Mo(NtBu)₂(NMe₂)₂ → Mo(NtBu)₂(NMe₂)* + NMe₂*. Its top is a constrained structure, and no saddle.", "r²SCAN+rVV10": 3.19, "rev-vdW-DF2": 3.39, "optB88-vdW": 2.91}, {"member": "bare TiN(100)", "note": "Mo(NtBu)₂(NMe₂)₂ → Mo(NtBu)₂(NMe₂)* + NMe₂*. Its product has a MoC₁₀H₂₄N₃ with no bond to the face or the layer. Whether that would stay wasn't calculated. The single point of the reaction's top lies 0.12 eV below the run that made its structure, so the two are probably in different electronic states. Somewhere on its path inhibitors have moved across the face, with no barrier calculated for that. Somewhere on its path other bonds changed too, or an inhibitor was pushed up.", "r²SCAN+rVV10": 1.44, "rev-vdW-DF2": 1.85, "optB88-vdW": 1.36}, {"member": "bare W(110)", "note": "Mo(NtBu)₂(NMe₂)₂ → Mo(NtBu)₂(NMe₂)* + NMe₂*. Its product has a MoC₁₀H₂₄N₃ with no bond to the face or the layer. Whether that would stay wasn't calculated.", "r²SCAN+rVV10": 3.25, "rev-vdW-DF2": 3.4, "optB88-vdW": 3.13}], "agreement": {"margin": 0.1, "all methods": {"on_each_member's_sign": {"agree": 3, "disagree": 0}, "on_each_pair's_order": {"agree": 2, "disagree": 0, "too_close_to_tell": 1}}, "rev-vdW-DF2 against r²SCAN+rVV10": {"on_each_member's_sign": {"agree": 3, "disagree": 0}, "on_each_pair's_order": {"agree": 2, "disagree": 0, "too_close_to_tell": 1}, "mean_difference": 0.253, "mean_absolute_difference_as_percent_of_the_mean_size": 9.6, "mean_absolute_difference_in_changes_between_members_as_percent_of_their_mean_size": 14.4}, "optB88-vdW against r²SCAN+rVV10": {"on_each_member's_sign": {"agree": 3, "disagree": 0}, "on_each_pair's_order": {"agree": 2, "disagree": 0, "too_close_to_tell": 1}, "mean_difference": -0.16, "mean_absolute_difference_as_percent_of_the_mean_size": 6.1, "mean_absolute_difference_in_changes_between_members_as_percent_of_their_mean_size": 11.0}}}, {"quantity": "the whole precursor's adsorption energy on the layer with one molecule missing, in eV", "methods_and_checks": ["Plane-wave PAW DFT on slabs in the DFT code. Learned potentials proposed the structures, r²SCAN+rVV10 converged them, and any other method is a single point on those. Energies have no zero-point terms. Each member has the fastest of its searched reactions, by transition-state theory at 250 °C and 10 Pa, so the sort can change along the series. A product can fall back until its by-product leaves, or until a further step uses it up, which is assumed to take a second. An H atom that splits off an arriving molecule on a metal is assumed not to return. The layer is one packing in a small periodic cell, on an ideal slab, and a missing molecule repeats in every cell. A real layer has a range of gaps, and boundaries and dirt, and can spread aside to make room. A co-reactant can also change it, as by hydrolysing a silane's remaining ligands. So these numbers don't say whether a real film grows. No barrier in a layer has been checked against a measurement. Forty cases on layers were searched again, from another seed and with twice the effort. In r²SCAN+rVV10, 76 bound states moved by 0.06 eV on average (5% of the binding), and three were lower by 0.2 to 0.9 eV. 126 reactions' tops moved by 0.15 eV (13% of their mean distance from the gas's level): 12 were lower by 0.2 to 1.3 eV, and 14 higher by 0.2 to 1.0. So the fastest rate at 250 °C moved over a hundredfold on 17 of 75 faces. Both searches share their potentials and their rules for sites, and can miss the same path. These are calculated steps on ideal slabs, and no forecast of whether or where a film grows, even where the methods agree. A rule that we built on such steps called 22 of 50 published cases of selective deposition rightly (44%), where always saying “no selectivity” gets 25."], "members": [{"member": "bare Mo(110)", "r²SCAN+rVV10": -0.94, "rev-vdW-DF2": -0.79, "optB88-vdW": -1.17}, {"member": "bare TiN(100)", "r²SCAN+rVV10": -1.07, "rev-vdW-DF2": -0.9, "optB88-vdW": -1.32}, {"member": "bare W(110)", "r²SCAN+rVV10": -0.94, "rev-vdW-DF2": -0.78, "optB88-vdW": -1.16}], "agreement": {"margin": 0.1, "all methods": {"on_each_member's_sign": {"agree": 3, "disagree": 0}, "on_each_pair's_order": {"agree": 2, "disagree": 0, "too_close_to_tell": 1}}, "rev-vdW-DF2 against r²SCAN+rVV10": {"on_each_member's_sign": {"agree": 3, "disagree": 0}, "on_each_pair's_order": {"agree": 2, "disagree": 0, "too_close_to_tell": 1}, "mean_difference": 0.16, "mean_absolute_difference_as_percent_of_the_mean_size": 16.3, "mean_absolute_difference_in_changes_between_members_as_percent_of_their_mean_size": null}, "optB88-vdW against r²SCAN+rVV10": {"on_each_member's_sign": {"agree": 3, "disagree": 0}, "on_each_pair's_order": {"agree": 2, "disagree": 0, "too_close_to_tell": 1}, "mean_difference": -0.233, "mean_absolute_difference_as_percent_of_the_mean_size": 23.7, "mean_absolute_difference_in_changes_between_members_as_percent_of_their_mean_size": null}}}, {"quantity": "the energy of the fastest reaction's top on the layer with one molecule missing, from the reactants, in eV", "methods_and_checks": ["Plane-wave PAW DFT on slabs in the DFT code. Learned potentials proposed the structures, r²SCAN+rVV10 converged them, and any other method is a single point on those. Energies have no zero-point terms. Each member has the fastest of its searched reactions, by transition-state theory at 250 °C and 10 Pa, so the sort can change along the series. A product can fall back until its by-product leaves, or until a further step uses it up, which is assumed to take a second. An H atom that splits off an arriving molecule on a metal is assumed not to return. The layer is one packing in a small periodic cell, on an ideal slab, and a missing molecule repeats in every cell. A real layer has a range of gaps, and boundaries and dirt, and can spread aside to make room. A co-reactant can also change it, as by hydrolysing a silane's remaining ligands. So these numbers don't say whether a real film grows. No barrier in a layer has been checked against a measurement. Forty cases on layers were searched again, from another seed and with twice the effort. In r²SCAN+rVV10, 76 bound states moved by 0.06 eV on average (5% of the binding), and three were lower by 0.2 to 0.9 eV. 126 reactions' tops moved by 0.15 eV (13% of their mean distance from the gas's level): 12 were lower by 0.2 to 1.3 eV, and 14 higher by 0.2 to 1.0. So the fastest rate at 250 °C moved over a hundredfold on 17 of 75 faces. Both searches share their potentials and their rules for sites, and can miss the same path. These are calculated steps on ideal slabs, and no forecast of whether or where a film grows, even where the methods agree. A rule that we built on such steps called 22 of 50 published cases of selective deposition rightly (44%), where always saying “no selectivity” gets 25."], "members": [{"member": "bare Mo(110)", "note": "Mo(NtBu)₂(NMe₂)₂ → Mo(NtBu)₂(NMe₂)* + NMe₂*. Its top is a constrained structure, and no saddle. Its product has a MoC₁₀H₂₄N₃ with no bond to the face or the layer. Whether that would stay wasn't calculated.", "r²SCAN+rVV10": 1.79, "rev-vdW-DF2": 2.28, "optB88-vdW": 2.09}, {"member": "bare TiN(100)", "note": "Mo(NtBu)₂(NMe₂)₂ → Mo(NtBu)₂(NMe₂)* + NMe₂*. Its top is a constrained structure, and no saddle. Its product has a MoC₁₀H₂₄N₃ with no bond to the face or the layer. Whether that would stay wasn't calculated.", "r²SCAN+rVV10": 0.41, "rev-vdW-DF2": 0.74, "optB88-vdW": 0.26}, {"member": "bare W(110)", "note": "Mo(NtBu)₂(NMe₂)₂ → Mo(NtBu)₂(NMe₂)* + NMe₂*, where the product has changes beyond this equation (1 C–H bond parted). Its product has no bond to the surface, and may desorb. Somewhere on its path inhibitors have moved across the face, with no barrier calculated for that. Somewhere on its path other bonds changed too, or an inhibitor was pushed up.", "r²SCAN+rVV10": 3.14, "rev-vdW-DF2": 3.21, "optB88-vdW": 2.88}], "agreement": {"margin": 0.1, "all methods": {"on_each_member's_sign": {"agree": 3, "disagree": 0}, "on_each_pair's_order": {"agree": 3, "disagree": 0}}, "rev-vdW-DF2 against r²SCAN+rVV10": {"on_each_member's_sign": {"agree": 3, "disagree": 0}, "on_each_pair's_order": {"agree": 3, "disagree": 0}, "mean_difference": 0.297, "mean_absolute_difference_as_percent_of_the_mean_size": 16.7, "mean_absolute_difference_in_changes_between_members_as_percent_of_their_mean_size": 15.4}, "optB88-vdW against r²SCAN+rVV10": {"on_each_member's_sign": {"agree": 3, "disagree": 0}, "on_each_pair's_order": {"agree": 3, "disagree": 0}, "mean_difference": -0.0367, "mean_absolute_difference_as_percent_of_the_mean_size": 13.3, "mean_absolute_difference_in_changes_between_members_as_percent_of_their_mean_size": 20.5}}}]}